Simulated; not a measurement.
{"formula": "Rb4KAt5", "space_group": "Immm", "property": "orbital make-up of the electronic states", "method": {"name": "r²SCAN+rVV10, with Löwdin's projections of the states", "program": "our DFT code", "known_error": "In our tests on 61 crystals, our DFT code and VASP agreed within 0.05 eV on a centre and 1 point on a share nine times in ten, but another choice of orbitals often changes a share by 10 to 60% of itself, and typically moves a centre by 0.1 eV, or by 0.3 for an early metal's d and 0.7 for a metal's p."}, "notes": ["Our DFT code projects the states on free atoms' orbitals, made orthogonal by Löwdin's method, and our own script averages over energy, so counts and shares are approximate.", "A shell's centre is the mean energy of the middle 80% of its filled states, over all its element's atoms, and its marks are the means around their 10% and 90% points. Its count includes its share of the bonds, so a formally empty shell has one too.", "Energies are from the valence-band top, and states are counted down to −17 eV. A shell may have gaps between its marks, so its centre is a mean and needn't be a level. Weight in a distant band can pull a mark far out, and the centre too.", "The shares of the highest filled and the lowest empty state are means over any states that are degenerate with them. Those within 0.3 eV can differ, since a flatter band nearby can outweigh that state.", "These states are calculated without spin–orbit coupling, which would split At 6p and Rb 4p.", "The remaining notes are on the crystal's structure and ground state.", "Nearly all the compounds of At from which the hull is built are copies of like elements' compounds, so a missing competing phase is likelier than usual.", "Spin–orbit coupling, left out unless a result names it, is strong in At. In our r²SCAN tests it raised four astatides' formation energies by 0.2 eV per At atom, lowered KAtF₄'s by as much, and narrowed the astatides' gaps by up to 0.9 eV.", "The gap in r²SCAN+rVV10 is typically 20 to 30% too narrow, by our tests.", "With spin–orbit coupling a gap in r²SCAN+rVV10 is usually too narrow, so it needn't be nearer the real one than the gap without."], "caution": "Some of these results are doubtful; see the notes after them.", "structure": {"cell": {"a": 5.235, "b": 7.421, "c": 26.231}, "sites": [["Rb", "4i", 0, 0, 0.1974], ["Rb", "4i", 0, 0, 0.4001], ["K", "2a", 0, 0, 0], ["At", "2d", 0.5, 0, 0.5], ["At", "4j", 0.5, 0, 0.0954], ["At", "4j", 0.5, 0, 0.2988]], "relaxed_in": "r²SCAN+rVV10", "starting_structure": "a guess, made by putting other elements into another crystal's structure, with its cell estimated from like compounds, by learned potentials and a fit to DFT's volumes"}, "values": {"filled_shells": {"Rb 4p": {"electrons_per_atom": 6.0, "centre_eV": -9.81, "lower_mark_eV": -9.9, "upper_mark_eV": -9.7}, "K 3p": {"electrons_per_atom": 6.0, "centre_eV": -12.68, "lower_mark_eV": -13.0, "upper_mark_eV": -12.6}, "At 6p": {"electrons_per_atom": 5.7, "centre_eV": -0.53, "lower_mark_eV": -1.0, "upper_mark_eV": -0.2}}, "shares_within_0.3_eV_of_the_valence_band_top_percent": {"At 6p": 99, "the rest": 1}, "shares_within_0.3_eV_of_the_conduction_band_bottom_percent": {"At 6p": 3, "the rest": 97}, "shares_of_the_highest_filled_state_percent": {"At 6p": 99, "the rest": 1}, "shares_of_the_lowest_empty_state_percent": {"the rest": 100}}, "ground_state": {"method": "r²SCAN+rVV10", "program": "our DFT code", "energy_above_hull_meV_per_atom": 2, "magnetic_order": "none"}, "notes_on_the_results": {"notes": ["The highest energy at which Rb 4p holds most of the states is −9.71 eV, and the next band begins 8.40 eV above that. The highest energy at which K 3p holds most of the states is −12.56 eV, and the next band begins 2.65 eV above that.", "The rest of the states lies in shells that aren't named, such as most elements' outer s, or in no orbital, as between the atoms. At the conduction-band bottom it is so large that the named shells are a poor description. Most metals' empty p shells aren't projected on, so their neighbours' counts and shares take in part of that weight."]}, "run_times": {"this_property": ["Our DFT code, r²SCAN+rVV10 single point with density of states (10 atoms, 5×5×5 k-mesh, 11×11×11 k-mesh for the density of states): 1.9 min on 16 vCPUs (Intel Xeon)."]}}